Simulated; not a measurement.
{"material": "R3m InSe(0001) on P-3m1 MgO₂H₂(0001)", "family": "junctions of semiconductors and insulators", "design": {"substrate": "MgO2H2", "film": "InSe R3m", "fit": 1}, "method": "One abrupt interface between two stoichiometric slabs in vacuum, at 0 K, with the film strained to the substrate. Indices are on the axes of each space group's standard setting. Each crystal was relaxed beforehand in r²SCAN+rVV10 in VASP. The learned potential PET-MAD ranked its faces and endings, and with D3 chose the arrangement, and but for magnetic metals and some other magnets set the film's thinning and inner displacements and each slab's far face, which DFT holds as they are. r²SCAN+rVV10 in our DFT code (PAW, 480 eV, dipole correction) relaxed up to 6 Å on each side of the interface, and the same atoms of each slab alone, for up to three pairs of endings. The values are those of the pair with the highest work of separation less the cost of its two cuts, which is the potential's less what the bare slabs gain in DFT. Band edges are those of the unstrained bulk crystals in HSE06, plus any spin–orbit shift from r²SCAN in VASP, lined up by the atoms' potentials in each slab's middle, and followed to the interface along any field there.", "check_against_measurements": {"summary": "The valence offsets were compared with published measurements on 103 pairs, whatever face was measured, and the conduction offsets on 40, many of them derived from measured gaps. They were 0.91 and 0.93 eV off (root mean square). Half of the valence offsets were within 0.38 eV, but 19 missed by over 1 eV, and the worst by 3.9 eV. Sorted afterwards, those with a face that is said to be made neutral by a partly filled plane, or with a warning of a field, did no better than predicting no change, and those with a gap of over 6 eV were about 1.2 eV off. The work and the dipole are unchecked. About a fifth of the library was added after this comparison: most of its magnets, ordered alloys and semimetals, every crystal of over 24 atoms, and those with Pr, Nd or a noble gas.", "properties": {"valence offset": {"bar": "missed, with a mean error in a change of 0.92 eV, against a bar of 0.35 and 1.76 for predicting no change", "least_change_taken_as_resolved": "0.95 eV"}, "conduction offset": {"bar": "missed, with a mean error in a change of 0.70 eV, against a bar of 0.35 and 1.42 for predicting no change", "least_change_taken_as_resolved": "0.95 eV"}}}, "known_limit": "Our DFT code often warns that a k-mesh, which is shifted off Γ, lacks the crystal's symmetry. For 107 bulk crystals with that warning, the HSE06 gaps were within 0.1 eV of VASP's. Its effect on the slabs is untested.", "warnings": ["Nothing tests how far the two crystals would react in time, or whether this interface could be grown. Other faces, endings or oxygen contents can give very different values."], "substrate": {"formula": "MgO2H2", "space_group": "P-3m1", "lattice_lengths_A": [3.12, 3.12, 4.574], "face": "(0001)", "cells_in_the_ending": 1, "outer_planes_before_relaxing": "H, O at 1.0 Å, Mg at 2.0 Å", "on_the_relaxed_bare_face": "each element's outermost atom lies at a depth of 0.0 Å for H, 1.0 Å for O and 2.0 Å for Mg", "hse06_gap_eV": 6.54, "r2scan_rvv10_gap_without_spin_orbit_coupling_eV": 5.34, "spin_orbit_coupling_included": false, "bare_ionisation_energy_eV": 5.52, "bare_electron_affinity_eV": -1.03}, "film": {"formula": "InSe", "space_group": "R3m", "lattice_lengths_A": [4.022, 4.022, 25.297], "face": "(0001)", "cells_in_the_ending": 1, "outer_planes_before_relaxing": "Se, In at 1.3 Å", "on_the_relaxed_bare_face": "each element's outermost atom lies at a depth of 0.0 Å for Se and 1.2 Å for In", "note": "The lattice lengths are the unstrained crystal's, and the bare levels the strained film's.", "hse06_gap_eV": 1.12, "r2scan_rvv10_gap_without_spin_orbit_coupling_eV": 0.8, "spin_orbit_coupling_included": true, "bare_ionisation_energy_eV": 5.71, "bare_electron_affinity_eV": 4.59}, "fit": "4 cells of InSe(0001) on 7 of MgO₂H₂(0001), with [11-20] along [5-4-10], in 59.0 Å² and 188 atoms; the film is strained by +2.6% and +2.6% in the plane and −1.7% along its normal", "values": {"valence_offset_eV": 0.01, "conduction_offset_eV": -5.41, "work_of_separation_J_per_m2": 0.21, "shortest_distance_across_A": 2.49, "interface_dipole_eV": 0.2, "alignment": "between types I and II, as the two valence edges are nearly level"}, "standard_errors": {}, "definitions": {"valence_offset_eV": "The film's valence edge less the substrate's.", "conduction_offset_eV": "The film's conduction edge less the substrate's.", "work_of_separation_J_per_m2": "The energy to part the interface into two relaxed slabs, with the film still strained.", "shortest_distance_across_A": "The shortest distance between an atom of the substrate and one of the film.", "interface_dipole_eV": "How far joining raises the film's levels against the substrate's, from where a common vacuum level puts them."}, "search": ["the learned potential PET-MAD, with D3's dispersion, relaxed 32 placings, and has a work of separation of 0.36 J/m² for this one", "MgO₂H₂ ends, before relaxing and in one cell of its face, in H, O at 1.0 Å, Mg at 2.0 Å", "InSe ends, before relaxing and in one cell of its face, in Se, In at 1.3 Å"], "other_endings": [], "bonding": "shortest distance across 2.49 Å (Se–H, the film's atom first); contacts within 1.17 times their covalent radii and 0.7 Å of both atoms' shortest: none", "structure": {"cell_A": [[-1.56, 8.105, 0.0], [-6.239, -5.404, 0.0], [0.0, 0.0, 56.0]], "symbols": "H O Mg O H H O Mg O H H O Mg O H H O Mg O H H O Mg O H H O Mg O H H O Mg O H H O Mg O H H O Mg O H H O Mg O H H O Mg O H H O Mg O H H O Mg O H H O Mg O H H O Mg O H H O Mg O H H O Mg O H H O Mg O H H O Mg O H H O Mg O H H O Mg O H H O Mg O H H O Mg O H H O Mg O H H O Mg O H H O Mg O H H O Mg O H H O Mg O H Se In In Se Se In In Se Se In In Se Se In In Se Se In In Se Se In In Se Se In In Se Se In In Se Se In In Se Se In In Se Se In In Se Se In In Se", "substrate_atoms": 140, "positions_from_the_learned_potential_A": [[-3.11, -1.81, 7.0], [-3.11, -1.81, 7.96], [-4.68, -2.71, 8.98], [-4.67, -0.91, 10.03], [-4.68, -0.9, 10.99], [-3.12, -1.8, 11.61], [-3.12, -1.8, 12.57], [-4.68, -2.7, 13.61], [-4.68, -0.9, 14.65], [-4.68, -0.9, 15.61], [-3.12, -1.8, 16.18], [-3.12, -1.8, 17.15], [-4.68, -2.7, 18.18], [-4.68, -0.9, 19.22], [-4.69, -0.9, 20.18], [-3.13, -1.78, 20.81], [-3.12, -1.8, 21.77], [-4.68, -2.7, 22.84], [-4.68, -0.9, 23.83], [-4.7, -0.92, 24.79], [-4.67, 0.89, 7.0], [-4.67, 0.9, 7.96], [-6.23, -0.0, 8.98], [-6.23, 1.8, 10.03], [-6.24, 1.8, 10.99], [-4.68, 0.9, 11.61], [-4.68, 0.9, 12.57], [-6.24, 0.0, 13.61], [-6.24, 1.8, 14.65], [-6.24, 1.8, 15.61], [-4.68, 0.9, 16.18], [-4.68, 0.9, 17.15], [-6.24, 0.0, 18.18], [-6.24, 1.8, 19.22], [-6.24, 1.81, 20.18], [-4.67, 0.91, 20.81], [-4.68, 0.9, 21.77], [-6.24, 0.0, 22.83], [-6.24, 1.8, 23.83], [-6.22, 1.8, 24.79], [-1.55, 0.89, 7.0], [-1.55, 0.9, 7.96], [-3.12, -0.0, 8.98], [-3.11, 1.8, 10.03], [-3.12, 1.8, 10.99], [-1.56, 0.9, 11.61], [-1.56, 0.9, 12.57], [-3.12, 0.0, 13.61], [-3.12, 1.8, 14.65], [-3.12, 1.8, 15.61], [-1.56, 0.9, 16.18], [-1.56, 0.9, 17.15], [-3.12, 0.0, 18.18], [-3.12, 1.8, 19.22], [-3.12, 1.8, 20.18], [-1.57, 0.9, 20.81], [-1.56, 0.9, 21.77], [-3.12, 0.0, 22.85], [-3.11, 1.8, 23.83], [-3.15, 1.82, 24.79], [-3.11, 3.59, 7.0], [-3.11, 3.6, 7.96], [-4.68, 2.7, 8.98], [-4.67, 4.5, 10.03], [-4.68, 4.5, 10.99], [-3.12, 3.6, 11.61], [-3.12, 3.6, 12.57], [-4.68, 2.7, 13.61], [-4.68, 4.5, 14.65], [-4.68, 4.5, 15.61], [-3.12, 3.6, 16.18], [-3.12, 3.6, 17.15], [-4.68, 2.7, 18.18], [-4.68, 4.5, 19.22], [-4.68, 4.51, 20.18], [-3.13, 3.6, 20.8], [-3.12, 3.6, 21.76], [-4.68, 2.7, 22.84], [-4.68, 4.5, 23.83], [-4.69, 4.54, 24.79], [-6.23, 3.59, 7.0], [-6.23, 3.6, 7.96], [-7.79, 2.7, 8.98], [-6.23, -3.61, 10.03], [-6.24, -3.61, 10.99], [-6.24, 3.6, 11.61], [-6.24, 3.6, 12.57], [0.0, 0.0, 13.61], [-6.24, -3.6, 14.65], [-6.24, -3.6, 15.61], [-6.24, 3.6, 16.18], [-6.24, 3.6, 17.15], [0.0, 0.0, 18.18], [-6.24, -3.6, 19.22], [-6.24, -3.61, 20.18], [-6.24, 3.61, 20.81], [-6.24, 3.6, 21.76], [-0.0, -0.0, 22.84], [-6.23, -3.6, 23.83], [-6.27, -3.63, 24.79], [-6.23, -1.81, 7.0], [-6.23, -1.81, 7.96], [-1.56, 2.7, 8.98], [-1.55, 4.5, 10.03], [-1.56, 4.5, 10.99], [-6.24, -1.8, 11.61], [-6.24, -1.8, 12.57], [-1.56, 2.7, 13.61], [-1.56, 4.5, 14.65], [-1.56, 4.5, 15.61], [-6.24, -1.8, 16.18], [-6.24, -1.8, 17.15], [-1.56, 2.7, 18.18], [-1.56, 4.5, 19.22], [-1.56, 4.5, 20.18], [-6.24, -1.81, 20.8], [-6.24, -1.8, 21.75], [-1.56, 2.7, 22.83], [-1.56, 4.5, 23.8], [-1.57, 4.51, 24.76], [-1.55, 6.29, 7.0], [-1.55, 6.3, 7.96], [-3.12, 5.4, 8.98], [-1.55, -0.91, 10.03], [-1.56, -0.9, 10.99], [-1.56, 6.3, 11.61], [-1.56, 6.3, 12.57], [-3.12, 5.4, 13.61], [-1.56, -0.9, 14.65], [-1.56, -0.9, 15.61], [-1.56, 6.3, 16.18], [-1.56, 6.3, 17.15], [-3.12, 5.4, 18.18], [-1.56, -0.9, 19.22], [-1.56, -0.91, 20.18], [-1.56, 6.31, 20.8], [-1.56, 6.31, 21.75], [-3.12, 5.4, 22.83], [-1.56, -0.91, 23.83], [-1.54, -0.89, 24.79], [-3.11, 0.02, 49.0], [-5.45, -0.43, 47.78], [-5.45, -0.43, 44.99], [-3.89, 4.07, 43.78], [-5.45, -0.43, 40.71], [-3.89, -2.23, 39.49], [-3.89, -2.23, 36.7], [-5.45, -0.43, 35.49], [-3.89, -2.23, 32.42], [-6.23, -2.68, 31.22], [-7.01, 1.39, 28.43], [-3.9, -2.24, 27.17], [-3.89, 4.08, 49.0], [-6.23, 3.62, 47.78], [-6.23, 3.62, 44.99], [-3.11, 0.02, 43.78], [-6.23, 3.62, 40.71], [-4.67, 1.82, 39.49], [-4.67, 1.82, 36.7], [-6.23, 3.62, 35.49], [-4.67, 1.82, 32.42], [-7.01, 1.37, 31.22], [-6.22, -2.7, 28.42], [-4.67, 1.82, 27.17], [-6.23, -2.68, 49.0], [-2.33, 2.27, 47.78], [-2.33, 2.27, 44.99], [-7.01, 1.37, 43.78], [-2.33, 2.27, 40.71], [-0.77, 0.47, 39.49], [-0.77, 0.47, 36.7], [-2.33, 2.27, 35.49], [-0.77, 0.47, 32.42], [-3.11, 0.02, 31.22], [-3.92, 4.07, 28.42], [-0.77, 0.46, 27.17], [-7.01, 1.37, 49.0], [-3.11, 6.33, 47.78], [-3.11, 6.33, 44.99], [-6.23, -2.68, 43.78], [-3.11, 6.32, 40.71], [-1.55, 4.52, 39.49], [-1.55, 4.52, 36.7], [-3.11, 6.33, 35.49], [-1.55, 4.52, 32.42], [-3.9, 4.07, 31.22], [-3.11, 0.02, 28.41], [-1.56, 4.52, 27.25]], "relaxed_positions_A": [[-3.11, -1.81, 7.0], [-3.11, -1.81, 7.96], [-4.68, -2.71, 8.98], [-4.67, -0.91, 10.03], [-4.68, -0.9, 10.99], [-3.12, -1.8, 11.61], [-3.12, -1.8, 12.57], [-4.68, -2.7, 13.61], [-4.68, -0.9, 14.65], [-4.68, -0.9, 15.61], [-3.12, -1.8, 16.18], [-3.12, -1.8, 17.15], [-4.68, -2.7, 18.18], [-4.68, -0.9, 19.22], [-4.69, -0.9, 20.18], [-3.13, -1.78, 20.81], [-3.12, -1.8, 21.77], [-4.68, -2.7, 22.81], [-4.69, -0.89, 23.84], [-4.7, -0.91, 24.8], [-4.67, 0.89, 7.0], [-4.67, 0.9, 7.96], [-6.23, -0.0, 8.98], [-6.23, 1.8, 10.03], [-6.24, 1.8, 10.99], [-4.68, 0.9, 11.61], [-4.68, 0.9, 12.57], [-6.24, 0.0, 13.61], [-6.24, 1.8, 14.65], [-6.24, 1.8, 15.61], [-4.68, 0.9, 16.18], [-4.68, 0.9, 17.15], [-6.24, 0.0, 18.18], [-6.24, 1.8, 19.22], [-6.23, 1.8, 20.18], [-4.67, 0.9, 20.81], [-4.68, 0.9, 21.77], [-6.24, 0.0, 22.8], [-6.24, 1.8, 23.84], [-6.22, 1.8, 24.8], [-1.55, 0.89, 7.0], [-1.55, 0.9, 7.96], [-3.12, -0.0, 8.98], [-3.11, 1.8, 10.03], [-3.12, 1.8, 10.99], [-1.56, 0.9, 11.61], [-1.56, 0.9, 12.57], [-3.12, 0.0, 13.61], [-3.12, 1.8, 14.65], [-3.12, 1.8, 15.61], [-1.56, 0.9, 16.18], [-1.56, 0.9, 17.15], [-3.12, 0.0, 18.18], [-3.12, 1.8, 19.22], [-3.11, 1.81, 20.18], [-1.57, 0.89, 20.81], [-1.56, 0.9, 21.77], [-3.12, 0.0, 22.82], [-3.11, 1.81, 23.84], [-3.13, 1.83, 24.8], [-3.11, 3.59, 7.0], [-3.11, 3.6, 7.96], [-4.68, 2.7, 8.98], [-4.67, 4.5, 10.03], [-4.68, 4.5, 10.99], [-3.12, 3.6, 11.61], [-3.12, 3.6, 12.57], [-4.68, 2.7, 13.61], [-4.68, 4.5, 14.65], [-4.68, 4.5, 15.61], [-3.12, 3.6, 16.18], [-3.12, 3.6, 17.15], [-4.68, 2.7, 18.18], [-4.68, 4.5, 19.22], [-4.68, 4.51, 20.18], [-3.13, 3.6, 20.8], [-3.12, 3.6, 21.76], [-4.68, 2.7, 22.81], [-4.68, 4.5, 23.84], [-4.69, 4.53, 24.79], [-6.23, 3.59, 7.0], [-6.23, 3.6, 7.96], [-7.79, 2.7, 8.98], [-6.23, -3.61, 10.03], [-6.24, -3.61, 10.99], [-6.24, 3.6, 11.61], [-6.24, 3.6, 12.57], [0.0, 0.0, 13.61], [-6.24, -3.6, 14.65], [-6.24, -3.6, 15.61], [-6.24, 3.6, 16.18], [-6.24, 3.6, 17.15], [0.0, 0.0, 18.18], [-6.24, -3.6, 19.22], [-6.24, -3.61, 20.18], [-6.24, 3.6, 20.81], [-6.24, 3.6, 21.77], [-0.0, 0.0, 22.81], [-6.24, -3.6, 23.84], [-6.26, -3.62, 24.79], [-6.23, -1.81, 7.0], [-6.23, -1.81, 7.96], [-1.56, 2.7, 8.98], [-1.55, 4.5, 10.03], [-1.56, 4.5, 10.99], [-6.24, -1.8, 11.61], [-6.24, -1.8, 12.57], [-1.56, 2.7, 13.61], [-1.56, 4.5, 14.65], [-1.56, 4.5, 15.61], [-6.24, -1.8, 16.18], [-6.24, -1.8, 17.15], [-1.56, 2.7, 18.18], [-1.56, 4.5, 19.22], [-1.56, 4.5, 20.18], [-6.23, -1.81, 20.8], [-6.23, -1.8, 21.76], [-1.56, 2.7, 22.8], [-1.56, 4.5, 23.81], [-1.56, 4.51, 24.76], [-1.55, 6.29, 7.0], [-1.55, 6.3, 7.96], [-3.12, 5.4, 8.98], [-1.55, -0.91, 10.03], [-1.56, -0.9, 10.99], [-1.56, 6.3, 11.61], [-1.56, 6.3, 12.57], [-3.12, 5.4, 13.61], [-1.56, -0.9, 14.65], [-1.56, -0.9, 15.61], [-1.56, 6.3, 16.18], [-1.56, 6.3, 17.15], [-3.12, 5.4, 18.18], [-1.56, -0.9, 19.22], [-1.56, -0.91, 20.18], [-1.55, 6.32, 20.8], [-1.56, 6.31, 21.76], [-3.12, 5.4, 22.8], [-1.56, -0.91, 23.84], [-1.54, -0.91, 24.8], [-3.11, 0.02, 49.0], [-5.45, -0.43, 47.78], [-5.45, -0.43, 44.99], [-3.89, 4.07, 43.78], [-5.45, -0.43, 40.71], [-3.89, -2.24, 39.5], [-3.89, -2.23, 36.7], [-5.45, -0.43, 35.49], [-3.89, -2.23, 32.42], [-6.23, -2.69, 31.22], [-7.01, 1.38, 28.43], [-3.89, -2.23, 27.2], [-3.89, 4.07, 49.0], [-6.23, 3.62, 47.78], [-6.23, 3.62, 44.99], [-3.11, 0.02, 43.78], [-6.23, 3.62, 40.71], [-4.67, 1.82, 39.5], [-4.67, 1.82, 36.7], [-6.23, 3.62, 35.49], [-4.67, 1.82, 32.42], [-7.01, 1.37, 31.22], [-6.23, -2.7, 28.43], [-4.67, 1.82, 27.2], [-6.23, -2.68, 49.0], [-2.33, 2.27, 47.78], [-2.33, 2.27, 44.99], [-7.01, 1.37, 43.78], [-2.33, 2.27, 40.71], [-0.77, 0.47, 39.5], [-0.77, 0.47, 36.7], [-2.33, 2.27, 35.49], [-0.78, 0.47, 32.42], [-3.12, 0.02, 31.21], [-3.91, 4.07, 28.43], [-0.77, 0.47, 27.2], [-7.01, 1.37, 49.0], [-3.11, 6.32, 47.78], [-3.11, 6.32, 44.99], [-6.23, -2.68, 43.78], [-3.11, 6.32, 40.71], [-1.55, 4.52, 39.5], [-1.55, 4.52, 36.7], [-3.11, 6.32, 35.49], [-1.55, 4.52, 32.42], [-3.9, 4.07, 31.22], [-3.12, 0.02, 28.41], [-1.55, 4.52, 27.26]], "largest_force_eV_per_A": 0.012}, "run_times": ["structure search with the learned potential PET-MAD and D3 (188 atoms): 781 s on 16 vCPUs (AMD EPYC).", "r²SCAN+rVV10 potentials and edges of a bulk crystal in our DFT code, 2 runs (4 to 5 atoms): 3 to 8 s each on 16 vCPUs (AMD EPYC, Intel Xeon).", "HSE06 band edges of a bulk crystal in our DFT code, 2 runs (4 to 5 atoms): 7 to 13 s each on 16 vCPUs (AMD EPYC).", "r²SCAN+rVV10 relaxation of a slab in our DFT code, 3 runs (48 to 188 atoms): 26 to 870 s each on 16 vCPUs (AMD EPYC, Intel Xeon).", "r²SCAN+rVV10 single point of a slab in our DFT code, 3 runs (48 to 188 atoms): 43 to 561 s each on 16 vCPUs (AMD EPYC, Intel Xeon)."]}